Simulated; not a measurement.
{"property": "nucleation of a metal on a surface: a small cluster, flat against heaped", "metal": "In", "atoms": 5, "substrate": "bare monoclinic HfO₂(-111)", "series": ["In clusters on bare monoclinic HfO₂(-111), by the number of atoms", "Clusters of 5 atoms on bare monoclinic HfO₂(-111), by the metal", "Clusters of 5 In atoms, by the substrate"], "slab": "The slab was cut from the bulk crystal, with 3 trilayers, of which the lowest is held. Its back is bare and relaxed. Its cell has 108 atoms.", "method": "Plane-wave PAW DFT, with a dipole correction, a 2×2 k-mesh and 0.03 eV of Gaussian smearing, from which the energies are extrapolated to none. r²SCAN+rVV10 (cutoff 570 eV) chose the structures. PBEsol (510 eV) and rev-vdW-DF2 (510 eV) relaxed those again wherever they give a value, with no wider search. All are on r²SCAN+rVV10's lattice. In the DFT code each final energy had a search for lower electronic states with collinear spins, which doesn't try every magnetic order. There is no spin–orbit, zero-point or thermal term, and no vibrations were calculated. The free atom is in each method's lowest state, which needn't be the real atom's.", "search": "The learned potentials PET-MAD-S v1.6.0 and PET-OMat-S v1.0.0 (with D3) and a third one relaxed 470 random, grown and altered starts, and any that split or came within 4.3 Å of its periodic image was dropped. r²SCAN+rVV10 at 450 eV on a 1×1 k-mesh shifted off Γ began to relax 22 of their low structures, and went on with 7, of which 3 had the full settings. A potential also chose some of the relaxations' steps, but every structure here ends on DFT's own forces (at most 0.06 eV/Å, or 0.08 in the other relaxed methods).", "definitions": "A cluster is heaped if an atom sits on top of others, or stands over 1.2 Å above one and clearly further from the slab, so an upright one counts. Any other is called flat, and can be tilted, puckered or even three-dimensional. Either may be a saddle. One under which a bond of the slab has parted counts apart, as reacted. Reactions, alloying and defects weren't searched for. But for their difference, the energies are of the lower of flat and heaped, and a positive binding is a gain.", "known_errors": "This method missed our own marks against measurements. In r²SCAN+rVV10, dimers' binding on metals had a median error of 47% (0.09 eV; always guessing the measured median gives 34%), too strong in 6 of 14, with the right sign in 10 of 11 changes over 0.1 eV. Lone atoms' binding, nearly all on metals, had a median error of 26% (0.53 eV; always guessing the measured median gives 15%), too strong in 21 of 26, with the right sign in 48 of 62 changes over 0.1 eV. Whether the flat cluster of six is the lower gave the observed wetting in 50 of 59 pairs, and wrongly said 'wets' in 9 and 'does not wet' in 0, while guessing that metals alone are wetted gets 50. No nitride, silica or passivated face was among these. A search of twice the effort from another seed, on 25 random pairs of this sort, ended over 0.1 eV lower for 8 of 129 structures and as much higher for 1 (by at most 1.2 eV, or 11% of that one's binding against free atoms). It found 6 forms that the first hadn't, and missed 3. With a denser mesh (and a metal one layer thicker) or a wider sheet, the binding per atom of 12 clusters of four against free atoms moved by at most 0.09 eV (2%). Heaped less flat moved by at most 0.11 eV (10% of its mean size), but for one case whose new search missed the lowest heap, by 2.0 eV.", "doubts": ["Some of these results are doubtful; see the notes after them."], "note": "Its flat form's atoms differ in height by 0.8 Å, so that form isn't a level layer.", "energies_eV": {"heaped less flat, for the whole cluster (positive if flat is lower)": {"r²SCAN+rVV10": 0.38, "PBEsol": 0.36, "rev-vdW-DF2": 0.33}, "binding per atom, against lone adatoms": {"r²SCAN+rVV10": 0.54, "PBEsol": 0.62, "rev-vdW-DF2": 0.56}, "binding of the last atom, against a lone adatom": {"r²SCAN+rVV10": 0.89, "PBEsol": 1.0, "rev-vdW-DF2": 0.77}, "binding per atom, against free atoms": {"r²SCAN+rVV10": 2.08, "PBEsol": 2.04, "rev-vdW-DF2": 1.88}, "binding against two clusters, of 3 and 2 atoms": {"r²SCAN+rVV10": 1.05, "PBEsol": 1.1, "rev-vdW-DF2": 1.06}}, "agreement_on_the_sign": {"heaped less flat, for the whole cluster (positive if flat is lower)": "all 3 methods agree", "binding per atom, against lone adatoms": "all 3 methods agree"}, "structures_in_r²SCAN+rVV10": {"surface_cell_ang": [[11.87, 0.0], [-4.94, 11.03]], "flat": {"shape": "planar", "raised_atoms": 0, "distances_between_neighbours_ang": [2.99, 3.02, 3.05, 3.19, 3.34, 3.42, 3.69], "each_atom's_nearest_in_the_slab_ang": ["O 2.51", "O 2.43", "O 2.36", "O 2.44, O 2.70", "O 2.28"], "heights_over_the_clean_slab's_highest_atom_but_H_ang": [1.95, 1.43, 1.49, 1.6, 2.29], "largest_move_of_a_slab_atom_but_H_ang": 0.34, "bader_charge_e": 0.75, "atoms'_Hirshfeld_moments_muB": [0.2, 0.1, 0.1, 0.2, 0.1], "moment_of_the_cell_muB": 1.0, "highest_filled_and_lowest_empty_level_on_the_mesh_from_the_vacuum_eV": [-4.23, -3.7], "binding_within_the_cluster_lifted_off_and_frozen_eV": 6.55, "binding_of_that_frozen_cluster_to_the_slab_eV": 3.86, "distance_to_its_periodic_image_ang": 6.4, "atoms_from_its_middle_ang": ["In 0.66 1.89 0.20", "In -2.24 1.33 -0.32", "In 0.52 -1.12 -0.26", "In -2.36 -2.01 -0.15", "In 3.42 -0.08 0.54"], "nearest_slab_atoms_ang": ["O 3.65 -0.21 -1.73", "O 1.07 -1.30 -2.55", "O -2.07 3.29 -1.74", "O -2.66 -3.85 -1.74", "O 0.90 2.63 -2.19", "O -2.94 -1.36 -2.71", "O -2.20 0.98 -3.16", "Hf -0.99 -0.80 -3.09", "Hf -4.25 -3.03 -2.68", "Hf -4.19 0.40 -2.87", "Hf 2.03 0.70 -2.62"]}, "heaped": {"shape": "planar", "raised_atoms": 1, "distances_between_neighbours_ang": [2.92, 3.03, 3.07, 3.1, 3.17, 3.21], "each_atom's_nearest_in_the_slab_ang": ["O 2.28", "O 2.52", "Hf 3.67", "O 2.28", "O 2.36, O 2.66"], "heights_over_the_clean_slab's_highest_atom_but_H_ang": [2.16, 1.45, 2.6, 1.73, 1.39], "largest_move_of_a_slab_atom_but_H_ang": 0.37, "bader_charge_e": 0.64, "atoms'_Hirshfeld_moments_muB": [0.0, 0.1, 0.4, 0.1, 0.0], "moment_of_the_cell_muB": 1.0, "highest_filled_and_lowest_empty_level_on_the_mesh_from_the_vacuum_eV": [-4.19, -3.4], "binding_within_the_cluster_lifted_off_and_frozen_eV": 6.37, "binding_of_that_frozen_cluster_to_the_slab_eV": 3.66, "distance_to_its_periodic_image_ang": 6.5, "atoms_from_its_middle_ang": ["In 2.89 0.54 0.29", "In -0.09 0.71 -0.42", "In 1.25 -1.98 0.73", "In -1.54 -2.02 -0.13", "In -2.51 2.76 -0.48"], "nearest_slab_atoms_ang": ["O 3.31 1.15 -1.86", "O -2.96 -2.52 -1.85", "O -2.35 4.68 -1.83", "O 0.74 0.10 -2.72", "O -2.53 2.34 -3.10", "O -0.11 -3.54 -2.32", "Hf -1.33 0.54 -3.19", "Hf 1.69 2.07 -2.73", "O -5.09 3.82 -2.42"]}}, "lone_adatom": {"binding_against_the_free_atom_eV": {"r²SCAN+rVV10": 1.54, "PBEsol": 1.42, "rev-vdW-DF2": 1.32}, "in_r²SCAN+rVV10": {"each_atom's_nearest_in_the_slab_ang": ["O 2.35, O 2.56"], "heights_over_the_clean_slab's_highest_atom_but_H_ang": [1.18], "largest_move_of_a_slab_atom_but_H_ang": 0.23, "bader_charge_e": 0.27, "atoms'_Hirshfeld_moments_muB": [0.4], "moment_of_the_cell_muB": 1.0, "highest_filled_and_lowest_empty_level_on_the_mesh_from_the_vacuum_eV": [-3.92, -2.81]}}, "free_atom's_unpaired_electrons": {"r²SCAN+rVV10": 1.0, "PBEsol": 1.0, "rev-vdW-DF2": 1.0, "HSE06+D3(BJ)": 1.0}, "clean_slab_in_r²SCAN+rVV10": {"band_edges_from_the_vacuum_on_a_2x2_mesh_through_Gamma_eV": [-6.84, -2.35]}, "other_runs": "Those of the lone adatom, the clean slab and the other references are in this pair's record of two atoms, and each smaller cluster's in its own.", "notes_on_the_results": {"doubts": ["With 5 In a learned potential gave a lower structure that came too near its periodic image, such as an endless chain, so a larger cell may hold a lower and longer shape."]}, "run_times": ["relaxations with a learned potential, and not DFT, 5 runs (113 atoms): 1 to 26 s each on one shared H100.", "search for a cluster's structures on the learned potential PET-MAD-S v1.6.0 (113 atoms): 508 s on 8 vCPUs (AMD EPYC).", "search for a cluster's structures on the learned potential PET-OMat-S v1.0.0 (113 atoms): 469 s on 8 vCPUs (Intel Xeon).", "r²SCAN+rVV10 points of a first look at a cluster, in the DFT code, 10 runs (113 atoms): 170 to 411 s each on 8 vCPUs (AMD EPYC, AMD EPYC 9755).", "r²SCAN+rVV10 points of a first look at a cluster (first steps chosen on PET-MAD-S v1.6.0, corrected to them), in the DFT code, 6 runs (113 atoms): 213 to 793 s each on 8 vCPUs (AMD EPYC, AMD EPYC 9755, Intel Xeon).", "r²SCAN+rVV10 points of a first look at a cluster (first steps chosen on PET-OMat-S v1.0.0, corrected to them), in the DFT code, 6 runs (113 atoms): 254 to 642 s each on 8 vCPUs (AMD EPYC, AMD EPYC 9755, Intel Xeon).", "r²SCAN+rVV10 points that relax a cluster (first steps chosen on PET-MAD-S v1.6.0, corrected to them), in the DFT code, 2 runs (113 atoms): 603 to 1,357 s each on 8 vCPUs (AMD EPYC 9755).", "r²SCAN+rVV10 points that relax a cluster (first steps chosen on PET-OMat-S v1.0.0, corrected to them), in the DFT code, 3 runs (113 atoms): 297 to 845 s each on 8 vCPUs (AMD EPYC, Intel Xeon).", "r²SCAN+rVV10 points that relax a cluster, in the DFT code, 2 runs (113 atoms): 324 to 596 s each on 8 vCPUs (AMD EPYC 9755, Intel Xeon).", "r²SCAN+rVV10 points that relax a cluster, with the search for lower states (first steps chosen on PET-MAD-S v1.6.0, corrected to them), in the DFT code, 2 runs (113 atoms): 672 to 3,292 s each on 16 vCPUs (AMD EPYC, Intel Xeon).", "r²SCAN+rVV10 points that relax a cluster, with the search for lower states, in the DFT code (113 atoms): 994 s on 16 vCPUs (AMD EPYC).", "PBEsol points that relax a cluster, with the search for lower states (first steps chosen on PET-MAD-S v1.6.0, corrected to them), in the DFT code, 2 runs (113 atoms): 412 to 1,184 s each on 16 vCPUs (Intel Xeon).", "rev-vdW-DF2 points that relax a cluster, with the search for lower states (first steps chosen on PET-MAD-S v1.6.0, corrected to them), in the DFT code, 2 runs (113 atoms): 1,409 to 1,483 s each on 16 vCPUs (AMD EPYC 9755, Intel Xeon).", "r²SCAN+rVV10 single points of a cluster lifted off its slab, with the search for lower states, in the DFT code, 2 runs (5 atoms): 278 to 400 s each on 8 vCPUs (AMD EPYC 9755)."]}